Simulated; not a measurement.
{"material": "Pm-3m SrZrO₃(110) on F-43m TaRuSb(110)", "family": "junctions of semiconductors and insulators", "design": {"substrate": "TaRuSb", "film": "SrZrO3 Pm-3m", "fit": 1}, "method": "One abrupt interface between two stoichiometric slabs in vacuum, at 0 K, with the film strained to the substrate. Indices are on the axes of each space group's standard setting. Each crystal was relaxed beforehand in r²SCAN+rVV10 in VASP. The learned potential PET-MAD ranked its faces and endings, and with D3 chose the arrangement, and but for magnetic metals and some other magnets set the film's thinning and inner displacements and each slab's far face, which DFT holds as they are. r²SCAN+rVV10 in our DFT code (PAW, 480 eV, dipole correction) relaxed up to 6 Å on each side of the interface, and the same atoms of each slab alone, for up to three pairs of endings. The values are those of the pair with the highest work of separation less the cost of its two cuts, which is the potential's less what the bare slabs gain in DFT. Band edges are those of the unstrained bulk crystals in HSE06, plus any spin–orbit shift from r²SCAN in VASP, lined up by the atoms' potentials in each slab's middle, and followed to the interface along any field there.", "check_against_measurements": {"summary": "The valence offsets were compared with published measurements on 103 pairs, whatever face was measured, and the conduction offsets on 40, many of them derived from measured gaps. They were 0.91 and 0.93 eV off (root mean square). Half of the valence offsets were within 0.38 eV, but 19 missed by over 1 eV, and the worst by 3.9 eV. Sorted afterwards, those with a face that is said to be made neutral by a partly filled plane, or with a warning of a field, did no better than predicting no change, and those with a gap of over 6 eV were about 1.2 eV off. The work and the dipole are unchecked. About a fifth of the library was added after this comparison: most of its magnets, ordered alloys and semimetals, every crystal of over 24 atoms, and those with Pr, Nd or a noble gas.", "properties": {"valence offset": {"bar": "missed, with a mean error in a change of 0.92 eV, against a bar of 0.35 and 1.76 for predicting no change", "least_change_taken_as_resolved": "0.95 eV"}, "conduction offset": {"bar": "missed, with a mean error in a change of 0.70 eV, against a bar of 0.35 and 1.42 for predicting no change", "least_change_taken_as_resolved": "0.95 eV"}}}, "known_limit": "Our DFT code often warns that a k-mesh, which is shifted off Γ, lacks the crystal's symmetry. For 107 bulk crystals with that warning, the HSE06 gaps were within 0.1 eV of VASP's. Its effect on the slabs is untested.", "warnings": ["Nothing tests how far the two crystals would react in time, or whether this interface could be grown. Other faces, endings or oxygen contents can give very different values."], "caution": "Some of these results are doubtful; see the notes after them.", "substrate": {"formula": "TaRuSb", "space_group": "F-43m", "lattice_lengths_A": [6.141, 6.141, 6.141], "face": "(110)", "cells_in_the_ending": 1, "outer_planes_before_relaxing": "TaRuSb, TaRuSb at 2.2 Å", "on_the_relaxed_bare_face": "each element's outermost atom lies at a depth of 0.0 Å for Sb, 0.4 Å for Ru and 0.4 Å for Ta", "hse06_gap_eV": 1.25, "r2scan_rvv10_gap_without_spin_orbit_coupling_eV": 0.86, "spin_orbit_coupling_included": true, "bare_ionisation_energy_eV": 4.77, "bare_electron_affinity_eV": 3.52}, "film": {"formula": "SrZrO3", "space_group": "Pm-3m", "lattice_lengths_A": [4.14, 4.14, 4.14], "face": "(110)", "cells_in_the_ending": 1, "outer_planes_before_relaxing": "O, SrZrO at 1.5 Å, O₂ at 2.9 Å (the cut goes through a plane of O₂, and leaves it partly filled, with O)", "on_the_relaxed_bare_face": "each element's outermost atom lies at a depth of 0.0 Å for O, 0.9 Å for Sr and 1.2 Å for Zr", "note": "The lattice lengths are the unstrained crystal's, and the bare levels the strained film's.", "hse06_gap_eV": 4.85, "r2scan_rvv10_gap_without_spin_orbit_coupling_eV": 3.9, "spin_orbit_coupling_included": true, "bare_ionisation_energy_eV": 7.09, "bare_electron_affinity_eV": 2.24}, "fit": "1 cell of SrZrO₃(110) on 1 of TaRuSb(110), with [001] along [1-10], in 26.7 Å² and 68 atoms; the film is strained by +4.9% and +4.9% in the plane and −3.3% along its normal", "values": {"valence_offset_eV": -3.65, "conduction_offset_eV": -0.05, "work_of_separation_J_per_m2": 2.51, "shortest_distance_across_A": 1.9, "interface_dipole_eV": -1.33, "alignment": "between types I and II, as the two conduction edges are nearly level"}, "standard_errors": {}, "definitions": {"valence_offset_eV": "The film's valence edge less the substrate's.", "conduction_offset_eV": "The film's conduction edge less the substrate's.", "work_of_separation_J_per_m2": "The energy to part the interface into two relaxed slabs, with the film still strained.", "shortest_distance_across_A": "The shortest distance between an atom of the substrate and one of the film.", "interface_dipole_eV": "How far joining raises the film's levels against the substrate's, from where a common vacuum level puts them."}, "search": ["the learned potential PET-MAD, with D3's dispersion, relaxed 32 placings, and has a work of separation of 2.62 J/m² for this one", "TaRuSb ends, before relaxing and in one cell of its face, in TaRuSb, TaRuSb at 2.2 Å", "SrZrO₃ ends, before relaxing and in one cell of its face, in O, SrZrO at 1.5 Å, O₂ at 2.9 Å (the cut goes through a plane of O₂, and leaves it partly filled, with O)"], "other_endings": [], "bonding": "shortest distance across 1.90 Å (O–Ta, the film's atom first); contacts within 1.17 times their covalent radii and 0.7 Å of both atoms' shortest: O–Ta 3.8 per nm² at 1.90 Å, Zr–Sb 3.8 per nm² at 3.14 Å, Sr–Sb 7.5 per nm² at 3.60–3.61 Å, Zr–Ru 7.5 per nm² at 3.69–3.71 Å", "structure": {"cell_A": [[4.342, 0.0, 0.0], [0.0, 6.141, 0.0], [0.0, 0.0, 56.0]], "symbols": "Ta Ru Sb Ta Ru Sb Ta Ru Sb Ta Ru Sb Ta Ru Sb Ta Ru Sb Ta Ru Sb Ta Ru Sb Ta Ru Sb Ta Ru Sb Ta Ru Sb O Sr Zr O O O Sr Zr O O O Sr Zr O O O Sr Zr O O O Sr Zr O O O Sr Zr O O O Sr Zr O O", "substrate_atoms": 33, "positions_from_the_learned_potential_A": [[0.0, 6.14, 7.09], [2.18, 4.65, 7.08], [0.0, 2.97, 6.77], [2.17, 3.09, 9.06], [4.34, 1.5, 9.13], [2.17, 0.02, 9.18], [0.0, 6.13, 11.31], [2.17, 4.61, 11.3], [0.0, 3.07, 11.27], [2.17, 3.07, 13.45], [0.0, 1.54, 13.45], [2.17, 0.0, 13.45], [0.0, 0.0, 15.62], [2.17, 4.61, 15.62], [0.0, 3.07, 15.62], [2.17, 3.07, 17.8], [0.0, 1.54, 17.8], [2.17, 0.0, 17.8], [0.0, 0.0, 19.97], [2.17, 4.61, 19.97], [0.0, 3.07, 19.97], [2.17, 3.07, 22.14], [0.0, 1.54, 22.14], [2.17, 0.0, 22.14], [4.34, 0.0, 24.3], [2.17, 4.6, 24.29], [4.34, 3.07, 24.29], [2.17, 3.07, 26.46], [4.34, 1.52, 26.44], [2.17, 0.01, 26.44], [4.34, 5.96, 28.52], [2.17, 4.55, 28.51], [4.34, 2.97, 28.69], [0.0, 6.0, 49.23], [2.17, 0.95, 48.29], [0.0, 4.51, 48.02], [2.18, 4.46, 47.84], [0.01, 2.39, 47.3], [0.01, 5.69, 46.46], [2.18, 4.85, 45.26], [0.0, 1.49, 45.47], [2.18, 1.34, 45.39], [0.0, 6.09, 44.01], [0.0, 3.02, 44.01], [2.18, 1.49, 42.59], [0.0, 4.56, 42.59], [2.18, 4.56, 42.59], [0.0, 3.02, 41.17], [0.0, 6.09, 41.17], [2.18, 4.56, 39.76], [0.0, 1.49, 39.76], [2.18, 1.49, 39.76], [0.0, 6.09, 38.34], [0.0, 3.02, 38.34], [2.18, 1.49, 36.93], [0.0, 4.56, 36.93], [2.18, 4.56, 36.93], [0.0, 3.02, 35.51], [0.0, 6.09, 35.51], [2.18, 4.84, 34.21], [4.34, 1.49, 34.1], [2.18, 1.37, 34.09], [0.0, 5.73, 32.99], [0.0, 2.62, 32.35], [2.17, 1.64, 31.23], [0.02, 4.52, 31.43], [2.17, 4.39, 31.61], [0.0, 0.26, 30.37]], "relaxed_positions_A": [[0.0, 6.14, 7.09], [2.18, 4.65, 7.08], [0.0, 2.97, 6.77], [2.17, 3.09, 9.06], [4.34, 1.5, 9.13], [2.17, 0.02, 9.18], [0.0, 6.13, 11.31], [2.17, 4.61, 11.3], [0.0, 3.07, 11.27], [2.17, 3.07, 13.45], [0.0, 1.54, 13.45], [2.17, 0.0, 13.45], [0.0, 0.0, 15.62], [2.17, 4.61, 15.62], [0.0, 3.07, 15.62], [2.17, 3.07, 17.8], [0.0, 1.54, 17.8], [2.17, 0.0, 17.8], [0.0, 0.0, 19.97], [2.17, 4.61, 19.97], [0.0, 3.07, 19.97], [2.17, 3.07, 22.14], [0.0, 1.54, 22.14], [2.17, 0.0, 22.14], [4.34, 0.02, 24.31], [2.17, 4.62, 24.3], [4.34, 3.08, 24.3], [2.17, 3.1, 26.49], [4.34, 1.53, 26.45], [2.17, 0.03, 26.45], [4.34, 5.96, 28.58], [2.17, 4.56, 28.53], [4.34, 2.92, 28.74], [0.0, 5.86, 49.31], [2.17, 0.81, 48.37], [0.0, 4.37, 48.1], [2.18, 4.33, 47.92], [0.01, 2.26, 47.38], [0.01, 5.56, 46.54], [2.18, 4.71, 45.34], [0.0, 1.36, 45.55], [2.18, 1.21, 45.47], [0.01, 5.96, 44.09], [0.01, 2.89, 44.09], [2.18, 1.35, 42.67], [0.01, 4.42, 42.67], [2.18, 4.42, 42.67], [0.01, 2.89, 41.26], [0.01, 5.96, 41.26], [2.18, 4.42, 39.84], [0.01, 1.35, 39.84], [2.18, 1.35, 39.84], [0.01, 5.96, 38.42], [0.01, 2.89, 38.42], [2.18, 1.35, 37.01], [0.01, 4.42, 37.01], [2.18, 4.42, 37.01], [0.01, 2.89, 35.59], [0.01, 5.96, 35.59], [2.18, 4.74, 34.26], [4.35, 1.36, 34.17], [2.18, 1.25, 34.2], [0.01, 5.6, 33.08], [0.0, 2.48, 32.44], [2.18, 1.53, 31.26], [0.02, 4.4, 31.52], [2.17, 4.25, 31.69], [-0.0, 0.11, 30.46]], "largest_force_eV_per_A": 0.049}, "notes_on_the_results": {"warnings": ["Alone, the slab of TaRuSb has states deep in its gap, as a face that isn't fully reconstructed does. Its bare levels, the dipole and the work may therefore be far from a real surface's, and so may the line-up where the crystals hardly bond.", "In the slab of SrZrO₃, the elements' potentials have shifted from the bulk's by amounts that differ by 0.52 eV, and their mean places its edges.", "SrZrO₃'s bare levels, and so the dipole, are those of its partly filled plane, and may be far from a real surface's. So may the line-up, where the crystals hardly bond."]}, "run_times": ["structure search with the learned potential PET-MAD and D3 (68 atoms): 196 s on 16 vCPUs (AMD EPYC).", "r²SCAN+rVV10 potentials and edges of a bulk crystal in our DFT code, 2 runs (3 to 5 atoms): 4 to 5 s each on 16 vCPUs (AMD EPYC).", "HSE06 band edges of a bulk crystal in our DFT code, 2 runs (3 to 5 atoms): 7 to 8 s each on 16 vCPUs (AMD EPYC).", "r²SCAN+rVV10 relaxation of a slab in our DFT code, 3 runs (33 to 68 atoms): 57 to 270 s each on 16 vCPUs (AMD EPYC, Intel Xeon).", "r²SCAN+rVV10 single point of a slab in our DFT code, 3 runs (33 to 68 atoms): 16 to 111 s each on 16 vCPUs (AMD EPYC)."]}